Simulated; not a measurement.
{"material": "P6₃mc CdS(11-20) on Cmc2₁ Ag₂GeS₃(100)", "family": "junctions of semiconductors and insulators", "design": {"substrate": "Ag2GeS3", "film": "CdS", "fit": 1}, "method": "One abrupt interface between two stoichiometric slabs in vacuum, at 0 K, with the film strained to the substrate. Indices are on the axes of each space group's standard setting. Each crystal was relaxed beforehand in r²SCAN+rVV10 in VASP. The learned potential PET-MAD ranked its faces and endings, and with D3 chose the arrangement, and but for magnetic metals and some other magnets set the film's thinning and inner displacements and each slab's far face, which DFT holds as they are. r²SCAN+rVV10 in our DFT code (PAW, 480 eV, dipole correction) relaxed up to 6 Å on each side of the interface, and the same atoms of each slab alone, for up to three pairs of endings. The values are those of the pair with the highest work of separation less the cost of its two cuts, which is the potential's less what the bare slabs gain in DFT. Band edges are those of the unstrained bulk crystals in HSE06, plus any spin–orbit shift from r²SCAN in VASP, lined up by the atoms' potentials in each slab's middle, and followed to the interface along any field there.", "check_against_measurements": {"summary": "The valence offsets were compared with published measurements on 103 pairs, whatever face was measured, and the conduction offsets on 40, many of them derived from measured gaps. They were 0.91 and 0.93 eV off (root mean square). Half of the valence offsets were within 0.38 eV, but 19 missed by over 1 eV, and the worst by 3.9 eV. Sorted afterwards, those with a face that is said to be made neutral by a partly filled plane, or with a warning of a field, did no better than predicting no change, and those with a gap of over 6 eV were about 1.2 eV off. The work and the dipole are unchecked. About a fifth of the library was added after this comparison: most of its magnets, ordered alloys and semimetals, every crystal of over 24 atoms, and those with Pr, Nd or a noble gas.", "properties": {"valence offset": {"bar": "missed, with a mean error in a change of 0.92 eV, against a bar of 0.35 and 1.76 for predicting no change", "least_change_taken_as_resolved": "0.95 eV"}, "conduction offset": {"bar": "missed, with a mean error in a change of 0.70 eV, against a bar of 0.35 and 1.42 for predicting no change", "least_change_taken_as_resolved": "0.95 eV"}}}, "warnings": ["Nothing tests how far the two crystals would react in time, or whether this interface could be grown. Other faces, endings or oxygen contents can give very different values."], "substrate": {"formula": "Ag2GeS3", "space_group": "Cmc2_1", "lattice_lengths_A": [11.71, 6.995, 6.43], "face": "(100)", "cells_in_the_ending": 1, "outer_planes_before_relaxing": "Ag₂S₂, Ge₂S₂ at 1.8 Å", "on_the_relaxed_bare_face": "each element's outermost atom lies at a depth of 0.0 Å for S, 0.7 Å for Ag and 1.9 Å for Ge", "hse06_gap_eV": 1.62, "r2scan_rvv10_gap_without_spin_orbit_coupling_eV": 0.92, "spin_orbit_coupling_included": true, "bare_ionisation_energy_eV": 6.19, "bare_electron_affinity_eV": 4.57}, "film": {"formula": "CdS", "space_group": "P6_3mc", "lattice_lengths_A": [4.149, 4.149, 6.761], "face": "(11-20)", "cells_in_the_ending": 1, "outer_planes_before_relaxing": "Cd₂S₂, Cd₂S₂ at 2.1 Å", "on_the_relaxed_bare_face": "each element's outermost atom lies at a depth of 0.0 Å for S and 0.6 Å for Cd", "note": "The lattice lengths are the unstrained crystal's, and the bare levels the strained film's.", "hse06_gap_eV": 2.19, "r2scan_rvv10_gap_without_spin_orbit_coupling_eV": 1.59, "spin_orbit_coupling_included": true, "bare_ionisation_energy_eV": 6.58, "bare_electron_affinity_eV": 4.39}, "fit": "1 cell of CdS(11-20) on 1 of Ag₂GeS₃(100), with [0001] along [001], in 45.0 Å² and 84 atoms; the film is strained by −2.7% and −4.9% in the plane and +4.5% along its normal", "values": {"valence_offset_eV": -0.07, "conduction_offset_eV": 0.51, "work_of_separation_J_per_m2": 0.77, "shortest_distance_across_A": 2.5, "interface_dipole_eV": 0.33, "alignment": "between types I and II, as the two valence edges are nearly level"}, "standard_errors": {}, "definitions": {"valence_offset_eV": "The film's valence edge less the substrate's.", "conduction_offset_eV": "The film's conduction edge less the substrate's.", "work_of_separation_J_per_m2": "The energy to part the interface into two relaxed slabs, with the film still strained.", "shortest_distance_across_A": "The shortest distance between an atom of the substrate and one of the film.", "interface_dipole_eV": "How far joining raises the film's levels against the substrate's, from where a common vacuum level puts them."}, "search": ["the learned potential PET-MAD, with D3's dispersion, relaxed 32 placings, and has a work of separation of 0.78 J/m² for this one", "Ag₂GeS₃ ends, before relaxing and in one cell of its face, in Ag₂S₂, Ge₂S₂ at 1.8 Å", "CdS ends, before relaxing and in one cell of its face, in Cd₂S₂, Cd₂S₂ at 2.1 Å"], "other_endings": [], "bonding": "shortest distance across 2.50 Å (S–Ag, the film's atom first); contacts within 1.17 times their covalent radii and 0.7 Å of both atoms' shortest: S–Ag 4.4 per nm² at 2.50 Å, Cd–S 4.4 per nm² at 2.65 Å", "structure": {"cell_A": [[6.43, 0.0, 0.0], [0.0, 6.995, 0.0], [0.0, 0.0, 56.0]], "symbols": "S S Ag Ag Ge Ge S S Ag Ag S S S S Ag Ag Ge Ge S S Ag Ag S S S S Ag Ag Ge Ge S S Ag Ag S S S S Ag Ag Ge Ge S S Ag Ag S S Cd Cd S S Cd Cd S S Cd Cd S S Cd Cd S S Cd Cd S S Cd Cd S S Cd Cd S S Cd Cd S S Cd Cd S S", "substrate_atoms": 48, "positions_from_the_learned_potential_A": [[0.73, 2.04, 7.53], [3.94, 4.96, 7.53], [3.02, 2.77, 8.18], [6.22, 4.23, 8.17], [3.42, 5.89, 9.41], [0.21, 1.11, 9.41], [1.1, 6.01, 9.48], [4.32, 0.99, 9.48], [0.01, 4.48, 11.26], [3.22, 2.52, 11.26], [3.96, 4.89, 11.28], [0.74, 2.11, 11.28], [0.72, 5.64, 13.45], [3.93, 1.36, 13.45], [3.21, 5.96, 13.49], [6.42, 1.04, 13.49], [3.4, 2.38, 15.29], [0.18, 4.62, 15.29], [1.06, 2.51, 15.29], [4.28, 4.49, 15.29], [6.42, 1.04, 17.09], [3.21, 5.96, 17.09], [3.93, 1.36, 17.14], [0.72, 5.64, 17.14], [0.72, 2.14, 19.3], [3.93, 4.86, 19.3], [3.21, 2.46, 19.35], [6.42, 4.53, 19.35], [3.4, 5.87, 21.15], [0.18, 1.12, 21.15], [1.06, 6.01, 21.15], [4.28, 0.99, 21.15], [6.42, 4.53, 22.95], [3.21, 2.46, 22.95], [3.93, 4.86, 22.99], [0.72, 2.14, 22.99], [0.72, 5.64, 25.16], [3.94, 1.36, 25.17], [3.2, 5.99, 25.19], [6.43, 1.02, 25.19], [3.41, 2.37, 27.01], [0.19, 4.63, 27.01], [1.09, 2.53, 26.94], [4.3, 4.47, 26.94], [0.04, 1.12, 28.79], [3.26, 5.89, 28.77], [3.95, 1.31, 28.84], [0.74, 5.7, 28.83], [2.91, 2.76, 47.86], [6.12, 4.27, 47.86], [0.64, 2.1, 48.47], [3.86, 4.93, 48.47], [3.26, 5.88, 46.23], [0.04, 1.15, 46.24], [0.72, 5.72, 46.1], [3.94, 1.31, 46.1], [3.23, 2.38, 43.94], [0.01, 4.65, 43.94], [0.7, 2.24, 44.02], [3.92, 4.8, 44.02], [3.25, 5.83, 41.82], [0.03, 1.2, 41.82], [0.73, 5.78, 41.82], [3.94, 1.25, 41.82], [3.25, 2.34, 39.65], [0.03, 4.7, 39.65], [0.73, 2.29, 39.65], [3.94, 4.75, 39.65], [3.25, 5.83, 37.48], [0.03, 1.2, 37.48], [0.73, 5.78, 37.48], [3.94, 1.25, 37.48], [3.27, 2.35, 35.31], [0.05, 4.68, 35.31], [0.74, 2.27, 35.32], [3.95, 4.77, 35.32], [3.27, 5.86, 33.16], [0.05, 1.17, 33.16], [0.74, 5.74, 33.14], [3.95, 1.29, 33.14], [3.18, 2.5, 31.06], [6.4, 4.53, 31.06], [0.72, 2.17, 30.97], [3.93, 4.86, 30.97]], "relaxed_positions_A": [[0.73, 2.04, 7.53], [3.94, 4.96, 7.53], [3.02, 2.77, 8.18], [6.22, 4.23, 8.17], [3.42, 5.89, 9.41], [0.21, 1.11, 9.41], [1.1, 6.01, 9.48], [4.32, 0.99, 9.48], [0.01, 4.48, 11.26], [3.22, 2.52, 11.26], [3.96, 4.89, 11.28], [0.74, 2.11, 11.28], [0.72, 5.64, 13.45], [3.93, 1.36, 13.45], [3.21, 5.96, 13.49], [6.42, 1.04, 13.49], [3.4, 2.38, 15.29], [0.18, 4.62, 15.29], [1.06, 2.51, 15.29], [4.28, 4.49, 15.29], [6.42, 1.04, 17.09], [3.21, 5.96, 17.09], [3.93, 1.36, 17.14], [0.72, 5.64, 17.14], [0.72, 2.14, 19.3], [3.93, 4.86, 19.3], [3.21, 2.46, 19.35], [6.42, 4.53, 19.35], [3.4, 5.87, 21.15], [0.18, 1.12, 21.15], [1.06, 6.01, 21.15], [4.28, 0.99, 21.15], [6.42, 4.53, 22.95], [3.21, 2.46, 22.95], [3.93, 4.86, 22.99], [0.72, 2.14, 22.99], [0.72, 5.64, 25.16], [3.94, 1.36, 25.16], [3.2, 5.98, 25.19], [6.42, 1.03, 25.2], [3.41, 2.38, 27.0], [0.19, 4.62, 27.0], [1.08, 2.53, 26.95], [4.29, 4.48, 26.95], [0.04, 1.12, 28.81], [3.25, 5.88, 28.8], [3.95, 1.31, 28.82], [0.74, 5.7, 28.82], [2.92, 2.76, 47.87], [6.13, 4.27, 47.87], [0.65, 2.1, 48.49], [3.86, 4.93, 48.48], [3.27, 5.88, 46.25], [0.05, 1.15, 46.25], [0.73, 5.72, 46.12], [3.94, 1.31, 46.11], [3.24, 2.38, 43.95], [0.02, 4.65, 43.95], [0.71, 2.23, 44.03], [3.93, 4.79, 44.03], [3.25, 5.83, 41.83], [0.04, 1.2, 41.83], [0.74, 5.78, 41.83], [3.95, 1.25, 41.83], [3.25, 2.33, 39.66], [0.04, 4.7, 39.66], [0.74, 2.28, 39.66], [3.95, 4.75, 39.66], [3.25, 5.83, 37.49], [0.04, 1.2, 37.49], [0.74, 5.78, 37.49], [3.95, 1.25, 37.49], [3.27, 2.35, 35.33], [0.06, 4.68, 35.33], [0.75, 2.26, 35.33], [3.96, 4.77, 35.33], [3.27, 5.87, 33.17], [0.05, 1.16, 33.17], [0.75, 5.74, 33.14], [3.96, 1.29, 33.15], [3.19, 2.49, 31.07], [6.41, 4.53, 31.07], [0.72, 2.17, 30.98], [3.94, 4.85, 30.98]], "largest_force_eV_per_A": 0.029}, "run_times": ["structure search with the learned potential PET-MAD and D3 (84 atoms): 109 s on 16 vCPUs (Intel Xeon).", "r²SCAN+rVV10 potentials and edges of a bulk crystal in our DFT code, 2 runs (4 to 12 atoms): 5 to 7 s each on 16 vCPUs (AMD EPYC, Intel Xeon).", "HSE06 band edges of a bulk crystal in our DFT code, 2 runs (4 to 12 atoms): 14 to 23 s each on 16 vCPUs (AMD EPYC, Intel Xeon).", "r²SCAN+rVV10 relaxation of a slab in our DFT code, 3 runs (36 to 84 atoms): 29 to 125 s each on 16 vCPUs (AMD EPYC).", "r²SCAN+rVV10 single point of a slab in our DFT code, 3 runs (36 to 84 atoms): 36 to 142 s each on 16 vCPUs (AMD EPYC)."]}